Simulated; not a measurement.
{"title": "Electromigration barriers: the Si vacancy in LaSi2", "crystal": {"formula": "LaSi2", "structure": "ThSi2 type", "space group": "I4_1/amd (141)", "r²SCAN conventional cell's edges in Å, and its angles": [4.376, 4.376, 13.696, 90.0, 90.0, 90.0]}, "method": "Plane-wave PAW DFT in our DFT code, in a periodic cell of 96 sites, at the perfect crystal's lattice at 0 K, with no spin–orbit coupling or zero-point energy. The learned potential PET-MAD proposed the starting structures, and gives none of the values. Structures and vibrations are r²SCAN's, without spin, with 0.25 eV of Gaussian smearing and k-points about 0.25 Å⁻¹ apart. Energies are single points on an interpolated mesh that is three times as fine, extrapolated from 0.15 eV of smearing to none, each with a search for lower electronic and magnetic states at 0.36 Å⁻¹. PBEsol and RPBE take those structures, scaled to their own volumes of the crystal. The smooth cutoff's middle is 360 eV in r²SCAN and 360 eV in the others. Each energy is corrected to zero pressure, by r²SCAN's stress and bulk modulus.", "lab_check": "This method missed its lab check. The main method differed from the measured values of 12 energies of vacancies' formation and migration by 12% on average; 5 elements' activation energies of self-diffusion by 3% on average; 5 elements' diffusion coefficients at high temperatures by a factor of 6.9 on average (all too low); 7 tracers' activation energies in compounds by 27% on average (5 too high); and 4 tracers' diffusion coefficients in compounds by a factor of 110 on average (all too low). Those are in Al, Co, Cu, Mo, MoSi2, Ni2Si, Ni3Al, NiAl, TiAl and W, and we found no firm value for Ru, Rh or Ir. Only the compounds' tracers were outside our limits. Compounds were taken as exactly stoichiometric, though a slight excess of one element can move their energies by more than these misses.", "our_tests": "In r²SCAN, in five or six crystals of high symmetry, cells of over twice the size moved 24 single defects' formation energies by 2% on average (0.13 eV at most), and 10 vacancies' barriers by 2% (0.08 eV). One of those cells' 9 searches for an interstitial missed its lowest form, by 0.2 eV. Denser k-points moved such energies by under 1% on average, and prefactors by up to threefold. A second search, on another potential, repeated 20 of 20 defects' barriers, and VASP's single points differed on 13 by under 1% on average (0.04 eV at most). A search can still miss a lower form or route. ", "about": "As this defect travels it carries 1 Si atom the other way. A migration barrier is the highest saddle of the lowest route found on which the defect advances without end, over the lowest form that has the same atoms, which needn't lie on that route. How much it carries depends on its number too, so the activation energy adds its formation energy, with atoms taken from or given to the bulk. That is an effective energy at 300 °C, with the chemical potentials that the bulk's single defects set at the exact composition. Rates are from classical harmonic transition-state theory, with the forms in equilibrium with each other, and are poor for barriers under about 0.15 eV. All methods use r²SCAN's vibrations of all the free atoms, in which any mode under 1.0 THz counts as that, but for a saddle's unstable one. Diffusion is that of a walk on the listed hops. A hop with no prefactor of its own takes that of r²SCAN's limiting one, and a form with no vibrations of its own takes the entropy of r²SCAN's lowest. The walk's count of parallel paths can be threefold off. The temperatures stand for a working chip, an accelerated test and the hottest step in making its wiring, at zero pressure. The current's force isn't calculated here. Lengths are in Å, volumes in Å³, charges in e and moments in μB. Bader charges are rough, and are left out where the program found their basins unstable.", "search": {"about": "The potential tried hops of near atoms of either element into an empty site, and of two in a chain where one alone fell back. The defect had to stay within about 5 Å across, with at most three further misplaced atoms or empty sites. It sought no saddle over 7 eV. r²SCAN screened the likely hops by single points, and refined the lowest routes by climbing-image elastic bands.", "on the potential": {"forms": 8, "elastic bands": 11}, "in r²SCAN": {"single points": 3, "relaxations": 1, "elastic bands": 2}}, "effective formation energy of its lowest form, eV": {"r²SCAN": 0.75, "PBEsol": 1.03, "RPBE": 0.72, "spread": "0.31 eV, or 37% of their mean size"}, "supercell": [[8.7528, -8.7528, 0.0], [-8.7528, -8.7528, 0.0], [0.0, 0.0, -13.6957]], "perfect crystal, in r²SCAN": {"Si": {"mean Bader charge": -0.72, "mean Bader volume": 21.6}, "La": {"mean Bader charge": 1.43, "mean Bader volume": 22.4}}, "forms, with energies over each method's lowest": [{"form": 1, "energy, eV": {"r²SCAN": 0.0, "PBEsol": 0.0, "RPBE": 0.0}, "in r²SCAN": {"parts": [{"part": "Si vacancy", "neighbours": {"Si": "1 at 2.25, 2 at 2.38"}, "neighbours in the perfect cell": {"Si": "1 at 2.34, 2 at 2.44"}, "neighbours' mean Bader charges": {"Si": -0.81}}], "structure": {"elements, in order": "Si63La32", "positions": [[-2.1882, -10.8476, -5.6971], [-2.189, -8.7526, -4.5051], [-2.1882, -10.9549, -8.0377], [0.0091, -10.9386, -9.1043], [-0.006, -13.1195, -12.527], [-0.0011, -10.9281, -11.4412], [-0.0016, -13.119, -1.1659], [2.1364, -8.7523, -2.2459], [2.195, -10.941, -5.6781], [2.1991, -8.7529, -4.5829], [2.2001, -10.9451, -8.0151], [2.1883, -13.1289, -2.2532], [-6.5712, -6.565, -5.6783], [2.1882, -13.1292, -4.5908], [-6.5761, -6.5608, -8.0152], [-4.3852, -6.5674, -9.1046], [-4.4112, -8.7526, -12.5184], [-4.3754, -6.5776, -11.4415], [-4.2982, -8.7522, -1.1583], [-2.1882, -4.4534, -2.274], [-2.1882, -6.6582, -5.6971], [-2.188, -4.4318, -4.6184], [-2.188, -6.5507, -8.0376], [0.009, -6.5671, -9.1044], [0.0343, -8.7529, -12.518], [-0.0012, -6.5779, -11.4413], [-0.0779, -8.7534, -1.1578], [2.188, -4.3763, -2.2529], [2.1946, -6.5648, -5.6779], [2.1879, -4.3765, -4.5906], [2.1997, -6.5606, -8.0149], [4.383, -6.5625, -9.1042], [4.3814, -8.7528, -12.5278], [4.3817, -6.5598, -11.4439], [4.3406, -8.7526, -1.1663], [-2.1884, -13.053, -2.2738], [6.5644, -6.5389, -5.6709], [-2.1883, -13.0737, -4.6181], [6.5645, -6.565, -8.0088], [4.3833, -10.9432, -9.1044], [-4.3702, -4.386, -12.5267], [4.3821, -10.9456, -11.4441], [-4.3745, -4.3867, -1.1657], [6.5652, -8.7528, -2.2558], [-2.1886, -2.2137, -5.6706], [6.5644, -8.7526, -4.5938], [-2.1882, -2.1877, -8.0085], [-0.0068, -2.1903, -9.1043], [-0.0058, -4.386, -12.5264], [-0.0056, -2.1929, -11.4441], [-0.0018, -4.3869, -1.1654], [-6.5131, -8.7519, -2.2463], [2.1812, -2.1883, -5.6782], [-6.5759, -8.7531, -4.5832], [2.1764, -2.1921, -8.0152], [-4.3855, -10.9388, -9.1046], [4.3823, -4.3667, -12.5267], [-4.3755, -10.9278, -11.4416], [4.3779, -4.366, -1.1657], [-0.0066, -15.3155, -9.1044], [-0.005, 0.0001, -12.5279], [-0.0057, -15.3124, -11.4441], [0.0369, 0.0, -1.1664], [-2.1883, -10.9144, 0.0081], [0.0209, -10.9321, -3.4372], [-0.002, -13.1261, -6.8566], [2.1883, -13.1293, -10.2712], [2.1901, -10.9447, 0.0099], [4.378, -10.9511, -3.4189], [-6.5663, -6.5606, 0.0098], [-4.3975, -6.5735, -3.4374], [-4.3762, -8.7529, -6.8552], [-2.1883, -8.7529, -10.2765], [-2.1881, -6.5911, 0.0082], [0.0207, -6.5738, -3.4371], [-0.0004, -8.7529, -6.855], [2.2082, -8.7529, -10.255], [2.19, -6.5608, 0.01], [4.378, -6.5544, -3.4189], [4.3851, -8.7528, -6.8445], [6.5646, -8.7528, -10.272], [6.5646, -6.5543, -0.0149], [-0.0017, -15.3071, -3.4191], [-4.3744, -4.3798, -6.8566], [-2.1882, -4.3756, -10.2756], [-2.1881, -2.1984, -0.015], [-0.0018, -2.1984, -3.4189], [-0.0021, -4.3796, -6.8566], [2.1881, -4.3765, -10.2711], [2.1863, -2.1918, 0.0097], [-4.3976, -10.9318, -3.4371], [4.3782, -4.3732, -6.8565], [-2.1883, -13.13, -10.2756], [-0.009, -0.0001, -6.8446], [-6.5846, -8.7529, -10.2552]]}}}], "hops, with energies likewise": [{"hop": 1, "from form": 1, "to form": 1, "moves": ["Si goes 2.31 Å, from Si's site to Si's site"], "saddle, eV": {"r²SCAN": 0.6, "PBEsol": 0.31, "RPBE": 0.42}, "r²SCAN Vineyard prefactor from form 1, THz": 65.0}, {"hop": 2, "from form": 1, "to form": 1, "moves": ["Si goes 2.16 Å along about ⟨001⟩, from Si's site to Si's site"], "saddle, eV": {"r²SCAN": 0.66, "PBEsol": 0.35, "RPBE": 0.48}, "r²SCAN Vineyard prefactor from form 1, THz": 85.0}], "directions": {"in the basal plane": {"the hops in one period of r²SCAN's route, each in some orientation and sense": [1, 1], "limiting hop": {"r²SCAN": 1, "PBEsol": 1, "RPBE": 1}, "migration barrier, eV": {"r²SCAN": 0.6, "PBEsol": 0.31, "RPBE": 0.42, "spread": "0.28 eV, or 64% of their mean size"}, "activation energy, with its formation, eV": {"r²SCAN": 1.35, "PBEsol": 1.34, "RPBE": 1.14, "spread": "0.21 eV, or 17% of their mean size"}, "r²SCAN migration volume": -2.4, "rates": {"r²SCAN unstable mode, i THz": 4.4, "r²SCAN Vineyard prefactor from form 1, in the fixed cell, THz": 65.0, "modes too soft to be harmonic, which count as 1.0 THz, with a slightly unstable one negative": [0.5], "prefactor with thermal expansion, as used, THz": 36.0, "log10 of the passages over one such saddle each way, per second, over the number of defects in the lowest form": {"100 °C": {"r²SCAN": 5.5, "PBEsol": 9.3, "RPBE": 7.9, "spread": 3.8}, "300 °C": {"r²SCAN": 8.3, "PBEsol": 10.8, "RPBE": 9.9, "spread": 2.5}, "400 °C": {"r²SCAN": 9.1, "PBEsol": 11.2, "RPBE": 10.4, "spread": 2.1}}}, "log10 of the defect's own diffusion coefficient at 300 °C, in cm²/s": {"r²SCAN": -7.3, "PBEsol": -4.8, "RPBE": -5.7}, "limiting saddle, in r²SCAN": {"moving atoms": [{"element": "Si", "off the straight line": 0.01, "neighbours": {"Si": "2 at 2.87, 1 at 3.12, 1 at 3.13", "La": "4 at 3.05"}, "Bader charge": -0.76, "Bader volume": 25.5}], "structure": {"elements, in order": "Si63La32", "positions": [[-2.2036, -10.8369, -5.6547], [-2.2219, -8.7528, -4.3754], [-2.1971, -10.9417, -8.006], [0.0014, -10.9329, -9.0896], [0.0214, -13.1395, -12.5224], [0.0197, -10.9297, -11.4256], [0.0009, -13.14, -1.1645], [2.1157, -8.7528, -2.2252], [2.1814, -10.9297, -5.6741], [2.1891, -8.7528, -4.5635], [2.1901, -10.9432, -8.0101], [2.1875, -13.1189, -2.2594], [-6.5838, -6.5759, -5.6941], [2.1674, -13.1193, -4.5971], [-6.5658, -6.5729, -8.0302], [-4.3673, -6.564, -9.1139], [-4.3409, -8.7529, -12.747], [-4.3609, -6.6689, -11.4653], [-3.2795, -8.7528, -1.7078], [-2.1911, -4.3937, -2.2685], [-2.2036, -6.6686, -5.6547], [-2.1936, -4.4221, -4.6086], [-2.1971, -6.5639, -8.006], [0.0014, -6.5727, -9.0895], [0.0314, -8.7528, -12.534], [0.0197, -6.5759, -11.4255], [-0.2081, -8.7528, -1.1762], [2.1874, -4.3868, -2.2594], [2.1814, -6.576, -5.6741], [2.1674, -4.3863, -4.5971], [2.1901, -6.5624, -8.0102], [4.3783, -6.5639, -9.1063], [4.3802, -8.7529, -12.5219], [4.3834, -6.5458, -11.4453], [4.359, -8.7528, -1.1623], [-2.1912, -13.1119, -2.2686], [6.5574, -6.5453, -5.6744], [-2.1936, -13.0835, -4.6087], [6.5626, -6.5638, -8.0134], [4.3783, -10.9417, -9.1063], [-4.3714, -4.4216, -12.5109], [4.3834, -10.9599, -11.4453], [-4.3734, -4.3938, -1.1553], [6.5816, -8.7528, -2.2623], [-2.1954, -2.2074, -5.6744], [6.5607, -8.7527, -4.5983], [-2.1902, -2.1889, -8.0134], [-0.0018, -2.1904, -9.1095], [0.0214, -4.3661, -12.5224], [0.0069, -2.1768, -11.4455], [0.001, -4.3656, -1.1645], [-6.3654, -8.7528, -2.249], [2.1689, -2.1769, -5.6941], [-6.5961, -8.7528, -4.5868], [2.187, -2.1799, -8.0302], [-4.3673, -10.9416, -9.1139], [4.3814, -4.3312, -12.5109], [-4.3609, -10.8368, -11.4653], [4.3794, -4.359, -1.1553], [-0.0018, -15.3151, -9.1096], [-0.0007, 0.0, -12.5559], [0.0069, -15.3288, -11.4455], [0.07, 0.0, -1.1983], [-2.1494, -10.9831, 0.0335], [-0.0043, -10.9352, -3.4179], [-0.0134, -13.1223, -6.8546], [2.2017, -13.1361, -10.2649], [2.1883, -10.9439, 0.008], [4.3726, -10.9403, -3.4178], [-6.5601, -6.5708, -0.0061], [-4.4145, -6.5254, -3.4556], [-4.3801, -8.7528, -6.8464], [-2.184, -8.7528, -10.2733], [-2.1494, -6.5225, 0.0335], [-0.0044, -6.5705, -3.4179], [-0.0118, -8.7528, -6.8262], [2.204, -8.7528, -10.2593], [2.1883, -6.5617, 0.0081], [4.3726, -6.5653, -3.4178], [4.373, -8.7528, -6.8443], [6.568, -8.7528, -10.2754], [6.5683, -6.5655, -0.0062], [-0.0005, -15.3144, -3.4324], [-4.3797, -4.3829, -6.8496], [-2.1847, -4.3826, -10.2701], [-2.1844, -2.1873, -0.0062], [-0.0005, -2.1912, -3.4324], [-0.0134, -4.3832, -6.8546], [2.2016, -4.3695, -10.2649], [2.1926, -2.182, -0.0061], [-4.4146, -10.9802, -3.4556], [4.373, -4.3699, -6.8496], [-2.1848, -13.1229, -10.2701], [-0.0158, 0.0, -6.861], [-6.5526, -8.7528, -10.2939]]}}}, "along c": {"the hops in one period of r²SCAN's route, each in some orientation and sense": [2, 1, 2, 1], "limiting hop": {"r²SCAN": 2, "PBEsol": 2, "RPBE": 2}, "migration barrier, eV": {"r²SCAN": 0.66, "PBEsol": 0.35, "RPBE": 0.48, "spread": "0.30 eV, or 61% of their mean size"}, "activation energy, with its formation, eV": {"r²SCAN": 1.41, "PBEsol": 1.38, "RPBE": 1.2, "spread": "0.21 eV, or 16% of their mean size"}, "r²SCAN migration volume": -3.6, "rates": {"r²SCAN unstable mode, i THz": 4.7, "r²SCAN Vineyard prefactor from form 1, in the fixed cell, THz": 85.0, "prefactor with thermal expansion, as used, THz": 35.0, "log10 of the passages over one such saddle each way, per second, over the number of defects in the lowest form": {"100 °C": {"r²SCAN": 4.7, "PBEsol": 8.8, "RPBE": 7.1, "spread": 4.1}, "300 °C": {"r²SCAN": 7.8, "PBEsol": 10.4, "RPBE": 9.4, "spread": 2.6}, "400 °C": {"r²SCAN": 8.6, "PBEsol": 10.9, "RPBE": 10.0, "spread": 2.3}}}, "log10 of the defect's own diffusion coefficient at 300 °C, in cm²/s": {"r²SCAN": -7.5, "PBEsol": -4.9, "RPBE": -5.9}, "limiting saddle, in r²SCAN": {"moving atoms": [{"element": "Si", "off the straight line": 0.0, "neighbours": {"Si": "4 at 2.99", "La": "4 at 3.13"}, "Bader charge": -0.78, "Bader volume": 26.5}], "structure": {"elements, in order": "Si63La32", "positions": [[-2.1882, -10.775, -5.6267], [-2.1883, -8.753, -3.4239], [-2.1882, -10.9586, -7.996], [-0.0186, -10.9305, -9.099], [-0.0015, -13.123, -12.5251], [-0.0103, -10.9224, -11.4444], [-0.002, -13.1387, -1.1627], [2.1, -8.7528, -2.2406], [2.1978, -10.9389, -5.6852], [2.1811, -8.7526, -4.5793], [2.182, -10.9396, -8.0185], [2.1882, -13.1291, -2.25], [-6.5741, -6.5665, -5.6852], [2.1881, -13.129, -4.598], [-6.5588, -6.5659, -8.0185], [-4.358, -6.5747, -9.0991], [-4.3941, -8.7528, -12.5474], [-4.3662, -6.5833, -11.4445], [-4.2107, -8.7528, -1.2208], [-2.1883, -4.3835, -2.2685], [-2.1883, -6.7297, -5.6275], [-2.1882, -4.4646, -4.6072], [-2.1882, -6.547, -7.9965], [-0.0185, -6.5749, -9.0989], [0.0175, -8.7527, -12.5472], [-0.0103, -6.5832, -11.4444], [-0.1654, -8.7527, -1.2205], [2.1882, -4.3765, -2.2499], [2.1978, -6.5665, -5.6853], [2.1882, -4.3764, -4.5979], [2.1824, -6.566, -8.0186], [4.3745, -6.5642, -9.1013], [4.3753, -8.7528, -12.5316], [4.3758, -6.5626, -11.4422], [4.3309, -8.7528, -1.1728], [-2.1881, -13.1222, -2.2686], [6.5646, -6.5192, -5.6749], [-2.1882, -13.0405, -4.6073], [6.5647, -6.5635, -8.0119], [4.3743, -10.9415, -9.1013], [-4.3752, -4.3825, -12.5251], [4.3758, -10.9431, -11.4423], [-4.3745, -4.3668, -1.1627], [6.5646, -8.7528, -2.2547], [-2.1882, -2.2339, -5.6752], [6.5646, -8.7531, -4.5934], [-2.1882, -2.1894, -8.0121], [0.0021, -2.1888, -9.1014], [-0.0013, -4.3825, -12.5252], [0.0005, -2.1903, -11.4423], [-0.0021, -4.3668, -1.1627], [-6.4762, -8.7528, -2.2408], [2.1786, -2.1864, -5.6852], [-6.5576, -8.7528, -4.5795], [2.1944, -2.1869, -8.0185], [-4.3577, -10.9306, -9.099], [4.3777, -4.3704, -12.5251], [-4.3662, -10.9225, -11.4445], [4.3783, -4.3859, -1.1627], [0.0019, -15.3169, -9.1014], [0.0011, -0.0001, -12.5316], [0.0005, -15.3153, -11.4423], [0.0455, 0.0, -1.1728], [-2.1883, -10.927, -0.0214], [0.0251, -10.966, -3.4239], [-0.0004, -13.1203, -6.8581], [2.1881, -13.1291, -10.2718], [2.1794, -10.9405, 0.0102], [4.3748, -10.9425, -3.424], [-6.5558, -6.565, 0.0102], [-4.4014, -6.5395, -3.424], [-4.3625, -8.7526, -6.8266], [-2.1883, -8.7529, -10.2717], [-2.1883, -6.5784, -0.0214], [0.025, -6.5395, -3.424], [-0.0138, -8.7526, -6.8266], [2.1898, -8.7528, -10.2608], [2.1794, -6.565, 0.0103], [4.375, -6.563, -3.424], [4.3782, -8.7529, -6.843], [6.5645, -8.7528, -10.2718], [6.5645, -6.5663, -0.0049], [0.0016, -15.3157, -3.4239], [-4.376, -4.3853, -6.8581], [-2.1883, -4.375, -10.2829], [-2.1883, -2.1865, -0.0048], [0.0016, -2.1898, -3.424], [-0.0004, -4.3854, -6.8581], [2.1882, -4.3765, -10.2719], [2.1969, -2.1877, 0.0101], [-4.4015, -10.9661, -3.4239], [4.3769, -4.3677, -6.858], [-2.1883, -13.1307, -10.2828], [-0.0017, -0.0001, -6.8431], [-6.5663, -8.7529, -10.2608]]}}}}, "for reference, copper's vacancy, calculated alike": {"migration barrier, eV": {"r²SCAN": 0.81, "PBEsol": 0.82, "RPBE": 0.69}, "activation energy, with its formation, eV": {"r²SCAN": 1.96, "PBEsol": 2.07, "RPBE": 1.68}}, "run_times": ["r²SCAN relaxation of the crystal, and its stresses in each functional, in our DFT code (6 atoms): 198 s on 16 vCPUs (AMD EPYC).", "r²SCAN relaxation in our DFT code, 2 runs (95 to 96 atoms): 7 to 10 s each on one H200.", "r²SCAN single point, with a search for lower electronic states, in our DFT code, 4 runs (95 to 96 atoms): 13 to 15 s each on one H200.", "PBEsol single point, with a search for lower electronic states, in our DFT code, 4 runs (95 to 96 atoms): 11 to 12 s each on one H200.", "RPBE single point, with a search for lower electronic states, in our DFT code, 4 runs (95 to 96 atoms): 11 to 13 s each on one H200.", "r²SCAN vibrations in our DFT code, 5 runs (95 to 96 atoms): 11 to 164 s each on one H200.", "search for forms and paths on a learned potential (95 atoms): 107 s on 16 vCPUs (AMD EPYC).", "r²SCAN single points on proposed structures in our DFT code (95 atoms): 14 s on one H200.", "r²SCAN climbing-image elastic band in our DFT code, 2 runs (95 atoms): 16 to 20 s each on one H200."]}